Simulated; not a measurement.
{"film": "amorphous In–Ga oxide (In:Ga = 3:1)", "defect": "one added F", "series": "Added F atoms in amorphous In–Ga oxide (In:Ga = 3:1), from site to site", "method": "Plane-wave PAW DFT in our DFT code, at the one k-point (¼, ¼, ¼) and at the film's own fixed lattice. r²SCAN found the structures, with the middle of a smooth cutoff at 330 eV in the searches and then at 540 eV. HSE06, DD-PBE0 and HISS are single points at those structures, at 510 eV. DD-PBE0 has 1/ε∞ = 0.255 of exact exchange, by the film's calculated ε∞, and HISS is a double range-separated hybrid. An even number of electrons was relaxed without spin, and then tested for a lower magnetic state in r²SCAN, but not in the hybrids. \"HSE06, relaxed\" is no single point, but has each structure converged again in HSE06. At each charge DFT relaxed starting structures about the site. Where a first round of those gave a form of the wanted sort, with an even number of electrons, a learned potential proposed more. The lowest form of that sort was taken, which needn't be the lowest in the cell. Where hops were searched, it then settled, step by step, into any lower minimum that it reaches with its charge kept, either over less than 0.2 eV or, if that minimum is no hop away, by a way no higher than its lowest hop. The film wasn't annealed about it. Only the ion F⁻ was searched, between the film's atoms or in the place of an O that it pushes out. The first starts lay within about 3.5 Å of the chosen O, and were followed wherever they relaxed to. A hop moves the defect by over 1.5 Å, or changes which anions are bonded to each other. It keeps its charge all the way, and in r²SCAN has a barrier back of at least 0.15 eV. Ways on which the charge leaves for a band weren't aimed at, and don't count. A move of under 2.5 Å counts only if the ion both loses a metal and gains one. Changing places with an O was hardly searched. A hop may only cross the void that it's in, and leaving that can take several times as much, so the lowest doesn't show how mobile it is. A hop's barrier is r²SCAN's highest saddle over the start, with no zero-point energy or correction for images. Where it has several, those within 0.1 eV of that one were tested too, and some lower ones, as where its prefactor is large. Its rate adds the waiting time over any of them that lengthens the wait by a quarter or more in some method. An untested one may still be the slowest. A rate is along that one way, and counts no time in any minimum but the start. A hop's end may fall further. A single hop may be undone, so these aren't the activation energies of diffusion. Climbing-image nudged elastic bands (NEBs) ran towards the likeliest neighbouring minima. A saddle was sought at each hump, and any that converged was relaxed down both sides, until saddles, or NEBs with no hump, joined the two ends, or a few rounds had run. The lowest hops found are given, with each sort of end in turn. Rates are from harmonic transition-state theory with quantum modes and no thermal expansion, times Skodje and Truhlar's tunnelling factor for a parabolic barrier. A prefactor is one saddle's rate divided by exp(−barrier/kT), so it includes the zero-point energy, which the barrier leaves out. Every method's rate has r²SCAN's prefactor, in which any other mode within 15 cm⁻¹ of zero counts as 15. The modes are the whole cell's, at the lower cutoff. Structures and charges are r²SCAN's. A way that was still unjoined after a few rounds of NEBs was dropped, unless those put it under every joined hop, in which case more were run. In, Ga and Zn count as bonded to O, F or N within 2.65, 2.35 and 2.5 Å, and to Cl within 0.35 more. Two anions are bonded within 2.1 Å, or 2.3 with Cl. A metal's count of O leaves out an added O₂. Its bond to O is broken or made if it passes that length by 0.15 Å on both sides.", "film's_making": "The film is modelled by 8 cubic, periodic and stoichiometric cells of 180 atoms, with no surface and no hydrogen of their own. A learned potential cooled each from a melt, at 10 K/ps from 1,900 to 700 K, at no pressure. r²SCAN relaxed the cells to zero pressure, though a cube keeps a shear stress of about 1 GPa, and aged them: it put a vacancy (neutral, and +2) or a proton at each O, or a hydride beside each metal atom, relaxed, undid that and relaxed again, and kept any form that was over 0.04 eV lower with no O–O or metal–metal bond. A wider search can still find lower ones. A sputtered or ALD film isn't made so, and its structure may differ.", "known_errors": "At 14 sites of seven such defects in two compositions, r²SCAN's search was repeated with about twice the starts and paths. Two, of F and Cl in an O's place, found lower starts and hadn't ended. Of the others' 14 lowest barriers, eight stayed within 0.05 eV, and six fell, by 3 to 23%, so a lower hop is often missed. Converged again in cells four times as large, in r²SCAN at the lower cutoff, 13 barriers moved by 0.06 eV (root mean square; 4% of their mean), and one of them by about 20%. Another, which moves 26 atoms, didn't converge there. At the same structures, 94 r²SCAN barriers, none of them O₂'s, differed in VASP by 0.05 eV (root mean square; 4% of their mean), and the oxide ion's by 9%. Against the RPA at the same structures, 131 barriers of F, Cl, N₂ and the oxide ion differed by 8% in r²SCAN, 4% in HSE06, 5% in DD-PBE0 and 14% in HISS (root mean squares, over their mean of 1.3 eV). These defects' prefactors weren't tested, and nor was the harmonic approximation.", "lab_check": "We know of no measured barrier or rate that is surely this defect's, so these values are unchecked.", "cell": {"atoms": "In54 Ga18 O108", "side_Å": 13.27, "film's_density_g/cm³": 6.51}, "site": "cell 1, site 148, an O that was chosen at random, apart from its cell's others", "charges": [{"charge": "−1", "start": {"it_is": "a fluoride ion", "its_anions": [{"atom": "F", "its_metals_(and_how_many_O_each_has)": "Ga at 1.86 Å (4 O), In at 2.55 Å (5 O)", "Bader_charge_e": -0.8}]}, "search": "21 relaxations at neighbouring places, 26 NEBs and 25 saddles, some of which may be the same", "hops": [{"hop": "F moves to another place", "its_move_Å": 3.41, "its_metals": {"kept": "none", "lost": "InGa", "gained": "In4"}, "saddles_on_the_way": 1, "film's_change": {"furthest_move": "F by 3.41 Å", "move_over_0.5_Å": "1 F and 2 O", "bonds_broken": "3 In–O", "bonds_made": "1 Ga–O"}, "saddle": {"its_unstable_mode_moves_most": "F", "its_anions": [{"atom": "F", "its_metals_(and_how_many_O_each_has)": "In at 2.03 Å (5 O)", "Bader_charge_e": -0.79}], "atoms_within_3.5_Å_of_the_moving_F_xyz": "F 0.00 0.00 0.00; In 1.89 -0.69 -0.25; O -0.97 1.59 1.66; O -0.92 0.10 -2.33; O 2.10 0.31 1.73; In 0.20 1.83 -2.06; O 0.92 -2.11 -1.55; O 1.13 -2.35 1.25; O 2.22 0.85 -1.70; Ga 0.01 -2.98 -0.16; Ga -2.18 2.20 0.41; Ga 1.36 -1.08 2.62; In -1.90 0.04 2.64; In 0.82 2.02 2.52; O -0.86 3.14 -0.79; O -2.16 -1.86 1.89", "imaginary_wavenumber_cm⁻¹": 140}, "end": {"it_is": "a fluoride ion", "its_anions": [{"atom": "F", "its_metals_(and_how_many_O_each_has)": "In at 2.16 Å (5 O), In at 2.25 Å (5 O), In at 2.32 Å (5 O), In at 2.55 Å (6 O)", "Bader_charge_e": -0.79}]}, "end_over_the_start_eV": {"r²SCAN": 0.33, "HSE06": 0.32, "DD-PBE0": 0.31, "HISS": 0.25}, "barrier_eV": {"r²SCAN": 1.11, "HSE06": 1.04, "DD-PBE0": 1.04, "HISS": 0.98, "HSE06, relaxed": 1.02}, "barrier's_range_across_methods": {"eV": 0.13, "percent_of_their_mean": 13}, "zero-point_change_eV": 0.01, "rates": {"100 °C": {"prefactor_THz": 34.0, "log10_of_the_rate_per_second": {"r²SCAN": -1.4, "HSE06": -0.5, "DD-PBE0": -0.5, "HISS": 0.4, "HSE06, relaxed": -0.2}, "range_in_decades": 1.8}, "250 °C": {"prefactor_THz": 40.0, "log10_of_the_rate_per_second": {"r²SCAN": 2.9, "HSE06": 3.6, "DD-PBE0": 3.6, "HISS": 4.2, "HSE06, relaxed": 3.8}, "range_in_decades": 1.3}, "400 °C": {"prefactor_THz": 43.0, "log10_of_the_rate_per_second": {"r²SCAN": 5.3, "HSE06": 5.9, "DD-PBE0": 5.9, "HISS": 6.3, "HSE06, relaxed": 6.0}, "range_in_decades": 1.0}}, "notes": ["At the end, relaxing in HSE06 led to another structure, with a move of 0.6 Å, so that has no value."]}, {"hop": "F moves to another place", "its_move_Å": 2.5, "its_metals": {"kept": "In", "lost": "Ga", "gained": "In2Ga"}, "saddles_on_the_way": 2, "film's_change": {"furthest_move": "O by 2.54 Å", "move_over_0.5_Å": "7 O, 1 F, 1 In and 1 Ga", "bonds_broken": "6 In–O and 2 Ga–O", "bonds_made": "3 In–O and 2 Ga–O"}, "saddle": {"its_unstable_mode_moves_most": "F", "its_anions": [{"atom": "F", "its_metals_(and_how_many_O_each_has)": "Ga at 2.07 Å (4 O), In at 2.24 Å (4 O)", "Bader_charge_e": -0.81}], "atoms_within_3.5_Å_of_the_moving_F_xyz": "F 0.00 0.00 0.00; Ga -0.16 -0.95 1.83; In -1.46 -1.20 -1.21; O 1.07 0.58 2.13; O -0.92 -2.25 0.52; Ga 1.78 -1.14 -1.47; O -1.95 0.70 -1.85; O 0.23 -1.40 -2.44; In 0.16 2.39 1.68; O 2.90 -0.37 -0.20; O -1.47 2.92 0.38; In -2.97 1.56 -0.28; O 1.19 3.17 0.04; O -3.09 0.37 1.44; O 1.18 -2.02 2.54; Ga 3.15 0.84 1.23", "imaginary_wavenumber_cm⁻¹": 120}, "end": {"it_is": "a fluoride ion", "its_anions": [{"atom": "F", "its_metals_(and_how_many_O_each_has)": "Ga at 2.07 Å (4 O), In at 2.33 Å (5 O), In at 2.44 Å (5 O), In at 2.47 Å (4 O)", "Bader_charge_e": -0.82}]}, "end_over_the_start_eV": {"r²SCAN": 0.92, "HSE06": 0.9, "DD-PBE0": 0.9, "HISS": 0.9, "HSE06, relaxed": 0.9}, "barrier_eV": {"r²SCAN": 1.19, "HSE06": 1.16, "DD-PBE0": 1.16, "HISS": 1.22, "HSE06, relaxed": 1.16}, "barrier's_range_across_methods": {"eV": 0.07, "percent_of_their_mean": 6}, "zero-point_change_eV": -0.01, "other_saddles_that_slow_it": [{"over_r²SCAN's_highest_eV": {"r²SCAN": 0.0, "HSE06": -0.05, "DD-PBE0": -0.05, "HISS": -0.11}, "imaginary_wavenumber_cm⁻¹": 66, "zero-point_change_eV": 0.02, "prefactor_THz": {"100 °C": 3.7, "250 °C": 4.2, "400 °C": 4.4}}], "rates": {"100 °C": {"prefactor_THz": 11.0, "log10_of_the_rate_per_second": {"r²SCAN": -3.5, "HSE06": -2.8, "DD-PBE0": -2.8, "HISS": -3.5, "HSE06, relaxed": -2.8}, "range_in_decades": 0.7}, "250 °C": {"prefactor_THz": 11.0, "log10_of_the_rate_per_second": {"r²SCAN": 1.1, "HSE06": 1.6, "DD-PBE0": 1.6, "HISS": 1.2, "HSE06, relaxed": 1.6}, "range_in_decades": 0.5}, "400 °C": {"prefactor_THz": 11.0, "log10_of_the_rate_per_second": {"r²SCAN": 3.6, "HSE06": 4.1, "DD-PBE0": 4.1, "HISS": 3.8, "HSE06, relaxed": 4.1}, "range_in_decades": 0.4}}, "notes": ["Its rates count the other saddle given too, while the barrier and the prefactor beside them are those of r²SCAN's highest alone. A height over it is from single points at both saddles, as the search left them, with spin tested only at a narrow gap. Relaxed HSE06 takes HSE06's."]}], "barriers_of_the_other_hops_that_were_found,_in_r²SCAN_at_the_lower_cutoff_eV": [1.22, 1.55, 1.93]}], "note_on_the_runs": "A run of rough relaxations has up to four, with the time of all and the steps of the longest.", "run_times": ["rough r²SCAN relaxations of a search, in our DFT code, 6 runs (181 atoms): 218 to 890 s each on 4 vCPUs (AMD EPYC).", "rough r²SCAN bands, with their saddles and descents, in our DFT code, 26 runs (181 atoms): 273 to 9,361 s each on 4 vCPUs (AMD EPYC, Intel Xeon).", "r²SCAN saddle search and single point, in our DFT code, 2 runs (181 atoms): 275 to 292 s each on 8 vCPUs (AMD EPYC).", "single points in HSE06, DD-PBE0, HISS, with the search for lower states, in our DFT code, 4 runs (181 atoms): 40 to 52 s each on one H100.", "HSE06 saddle search and single point, in our DFT code, 2 runs (181 atoms): 37 to 39 s each on one H100.", "r²SCAN relaxation and single point, in our DFT code, 2 runs (181 atoms): 245 to 304 s each on 8 vCPUs (AMD EPYC, Intel Xeon).", "HSE06 relaxation and single point, in our DFT code, 2 runs (181 atoms): 23 to 27 s each on one H100.", "the whole cell's rough r²SCAN force constants, by finite differences, in our DFT code, 4 runs (181 atoms): 235 to 290 s each on one H100.", "single points in r²SCAN, HSE06, DD-PBE0, HISS, with the search for lower states, in our DFT code, 2 runs (181 atoms): 48 to 58 s each on one H100."]}